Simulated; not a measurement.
{"material": "Pna2₁ BiInO₃(010) on Pbcn CaB₂O₄(001)", "family": "junctions of semiconductors and insulators", "design": {"substrate": "CaB2O4", "film": "BiInO3", "fit": 1}, "method": "One abrupt interface between two stoichiometric slabs in vacuum, at 0 K, with the film strained to the substrate. Indices are on the axes of each space group's standard setting. Each crystal was relaxed beforehand in r²SCAN+rVV10 in VASP. The learned potential PET-MAD ranked its faces and endings, and with D3 chose the arrangement, and but for magnetic metals and some other magnets set the film's thinning and inner displacements and each slab's far face, which DFT holds as they are. r²SCAN+rVV10 in our DFT code (PAW, 480 eV, dipole correction) relaxed up to 6 Å on each side of the interface, and the same atoms of each slab alone, for up to three pairs of endings. The values are those of the pair with the highest work of separation less the cost of its two cuts, which is the potential's less what the bare slabs gain in DFT. Band edges are those of the unstrained bulk crystals in HSE06, plus any spin–orbit shift, lined up by the atoms' potentials in each slab's middle, and followed to the interface along any field there. The spin–orbit shifts of BiInO₃ are HSE06's own, on that build. They're how far the whole zone's edges move, against the mean potential, when the coupling is turned on.", "check_against_measurements": {"summary": "The valence offsets were compared with published measurements on 103 pairs, whatever face was measured, and the conduction offsets on 40, many of them derived from measured gaps. They were 0.91 and 0.93 eV off (root mean square). Half of the valence offsets were within 0.38 eV, but 19 missed by over 1 eV, and the worst by 3.9 eV. Sorted afterwards, those with a face that is said to be made neutral by a partly filled plane, or with a warning of a field, did no better than predicting no change, and those with a gap of over 6 eV were about 1.2 eV off. The work and the dipole are unchecked. About a fifth of the library was added after this comparison: most of its magnets, ordered alloys and semimetals, every crystal of over 24 atoms, and those with Pr, Nd or a noble gas.", "properties": {"valence offset": {"bar": "missed, with a mean error in a change of 0.92 eV, against a bar of 0.35 and 1.76 for predicting no change", "least_change_taken_as_resolved": "0.95 eV"}, "conduction offset": {"bar": "missed, with a mean error in a change of 0.70 eV, against a bar of 0.35 and 1.42 for predicting no change", "least_change_taken_as_resolved": "0.95 eV"}}}, "warnings": ["Only those faces of CaB₂O₄ that have small cells were tried, so it may have one of lower energy.", "Nothing tests how far the two crystals would react in time, or whether this interface could be grown. Other faces, endings or oxygen contents can give very different values."], "caution": "Some of these results are doubtful; see the notes after them.", "substrate": {"formula": "CaB2O4", "space_group": "Pbcn", "lattice_lengths_A": [11.622, 4.276, 6.104], "face": "(001)", "cells_in_the_ending": 1, "outer_planes_before_relaxing": "B₂O₂, O₂ at 0.3 Å, Ca₂ at 1.0 Å, B₂O₂ at 1.6 Å", "on_the_relaxed_bare_face": "each element's outermost atom lies at a depth of 0.0 Å for B, 0.0 Å for O and 0.8 Å for Ca", "hse06_gap_eV": 7.22, "r2scan_rvv10_gap_without_spin_orbit_coupling_eV": 5.96, "spin_orbit_coupling_included": false, "bare_ionisation_energy_eV": 7.33, "bare_electron_affinity_eV": 0.11}, "film": {"formula": "BiInO3", "space_group": "Pna2_1", "lattice_lengths_A": [5.972, 5.618, 8.322], "face": "(010)", "cells_in_the_ending": 1, "outer_planes_before_relaxing": "O₂, O at 0.5 Å, Bi₂In₂ at 1.1 Å, O₂ at 1.9 Å", "on_the_relaxed_bare_face": "each element's outermost atom lies at a depth of 0.0 Å for O, 0.8 Å for Bi and 1.1 Å for In", "note": "The lattice lengths are the unstrained crystal's, and the bare levels the strained film's.", "hse06_gap_eV": 3.68, "r2scan_rvv10_gap_without_spin_orbit_coupling_eV": 3.42, "spin_orbit_coupling_included": true, "bare_ionisation_energy_eV": 6.71, "bare_electron_affinity_eV": 3.03}, "fit": "2 cells of BiInO₃(010) on 2 of CaB₂O₄(001), with [001] along [010], in 99.4 Å² and 308 atoms; the film is strained by +2.8% and −2.7% in the plane and +0.5% along its normal", "values": {"valence_offset_eV": 1.21, "conduction_offset_eV": -2.32, "work_of_separation_J_per_m2": 0.76, "shortest_distance_across_A": 2.11, "interface_dipole_eV": 0.6, "alignment": "straddling (type I), with the lower conduction edge in BiInO₃ and the higher valence edge in BiInO₃"}, "standard_errors": {}, "definitions": {"valence_offset_eV": "The film's valence edge less the substrate's.", "conduction_offset_eV": "The film's conduction edge less the substrate's.", "work_of_separation_J_per_m2": "The energy to part the interface into two relaxed slabs, with the film still strained.", "shortest_distance_across_A": "The shortest distance between an atom of the substrate and one of the film.", "interface_dipole_eV": "How far joining raises the film's levels against the substrate's, from where a common vacuum level puts them."}, "search": ["the learned potential PET-MAD, with D3's dispersion, relaxed 32 placings, and has a work of separation of 0.76 J/m² for this one", "CaB₂O₄ ends, before relaxing and in one cell of its face, in B₂O₂, O₂ at 0.3 Å, Ca₂ at 1.0 Å, B₂O₂ at 1.6 Å", "BiInO₃ ends, before relaxing and in one cell of its face, in O₂, O at 0.5 Å, Bi₂In₂ at 1.1 Å, O₂ at 1.9 Å"], "other_endings": [], "bonding": "shortest distance across 2.11 Å (In–O, the film's atom first); contacts within 1.17 times their covalent radii and 0.7 Å of both atoms' shortest: In–O 2.0 per nm² at 2.11–2.16 Å, O–Ca 4.0 per nm² at 2.35–2.52 Å, Bi–O 1.0 per nm² at 2.37 Å", "structure": {"cell_A": [[8.553, 0.0, 0.0], [0.0, 11.622, 0.0], [0.0, 0.0, 50.4]], "symbols": "O O B B O O Ca Ca O O B B O O O O B B O O Ca Ca O O B B O O O O B B O O Ca Ca O O B B O O O O B B O O Ca Ca O O B B O O O O B B O O Ca Ca O O B B O O O O B B O O Ca Ca O O B B O O O O B B O O Ca Ca O O B B O O O O B B O O Ca Ca O O B B O O O O B B O O Ca Ca O O B B O O O O B B O O Ca Ca O O B B O O O O B B O O Ca Ca O O B B O O O O B B O O Ca Ca O O B B O O O O O Bi In In Bi O O O O O O Bi In In Bi O O O O O O Bi In In Bi O O O O O O Bi In In Bi O O O O O O Bi In In Bi O O O O O O Bi In In Bi O O O O O O Bi In In Bi O O O O O O Bi In In Bi O O O O O O Bi In In Bi O O O O O O Bi In In Bi O O O O O O Bi In In Bi O O O O O O Bi In In Bi O O O O O O Bi In In Bi O O O O O O Bi In In Bi O O O", "substrate_atoms": 168, "positions_from_the_learned_potential_A": [[3.28, 4.85, 6.66], [1.14, 0.95, 6.66], [3.69, 3.6, 6.63], [1.55, 2.21, 6.64], [2.94, 2.42, 6.66], [0.8, 3.38, 6.66], [3.38, 0.09, 7.4], [1.24, 5.72, 7.4], [0.58, 8.21, 7.6], [2.72, 9.22, 7.6], [1.35, 9.34, 7.91], [3.49, 8.09, 7.9], [0.89, 10.47, 8.41], [3.04, 6.96, 8.4], [3.3, 1.01, 9.47], [1.16, 4.8, 9.47], [2.86, 2.24, 9.7], [0.73, 3.57, 9.69], [3.62, 3.39, 9.84], [1.48, 2.42, 9.84], [0.99, 11.59, 10.43], [3.12, 5.84, 10.42], [1.47, 9.21, 11.13], [3.61, 8.22, 11.12], [0.71, 8.05, 11.23], [2.85, 9.38, 11.23], [1.15, 6.81, 11.39], [3.29, 10.62, 11.39], [3.13, 4.81, 12.52], [0.99, 1.0, 12.52], [3.56, 3.58, 12.73], [1.42, 2.24, 12.73], [2.81, 2.41, 12.86], [0.67, 3.4, 12.86], [3.3, 0.0, 13.48], [1.16, 5.81, 13.48], [0.67, 8.22, 14.1], [2.81, 9.21, 14.1], [1.42, 9.39, 14.24], [3.56, 8.05, 14.24], [0.99, 10.62, 14.44], [3.13, 6.81, 14.44], [3.29, 1.0, 15.58], [1.15, 4.81, 15.58], [2.85, 2.24, 15.78], [0.72, 3.58, 15.78], [3.61, 3.4, 15.91], [1.47, 2.41, 15.91], [0.98, 0.0, 16.53], [3.11, 5.81, 16.53], [1.47, 9.21, 17.16], [3.61, 8.22, 17.16], [0.72, 8.05, 17.29], [2.85, 9.39, 17.29], [1.15, 6.81, 17.49], [3.29, 10.62, 17.49], [3.12, 4.77, 18.61], [0.98, 0.97, 18.66], [3.55, 3.54, 18.83], [1.41, 2.21, 18.81], [2.79, 2.38, 18.98], [0.65, 3.37, 18.85], [3.28, 0.01, 19.61], [1.13, 5.78, 19.56], [0.6, 8.27, 20.05], [2.73, 9.23, 20.08], [1.35, 9.42, 20.28], [3.5, 8.07, 20.2], [0.93, 10.63, 20.63], [3.1, 6.82, 20.39], [3.35, 1.01, 21.78], [1.15, 4.56, 21.54], [2.89, 2.19, 22.16], [0.73, 3.42, 22.05], [3.63, 3.35, 22.42], [1.51, 2.31, 22.35], [0.92, 11.6, 22.87], [3.21, 5.87, 22.51], [1.58, 9.17, 22.95], [3.78, 8.41, 22.63], [0.8, 8.02, 22.77], [2.92, 9.34, 23.16], [1.18, 6.79, 22.82], [3.3, 10.46, 23.79], [7.56, 4.85, 6.66], [5.42, 0.95, 6.66], [7.96, 3.6, 6.63], [5.82, 2.21, 6.64], [7.22, 2.42, 6.66], [5.08, 3.38, 6.66], [7.66, 0.09, 7.4], [5.51, 5.72, 7.4], [4.86, 8.21, 7.6], [7.0, 9.22, 7.6], [5.63, 9.34, 7.91], [7.77, 8.09, 7.9], [5.17, 10.47, 8.41], [7.31, 6.96, 8.4], [7.57, 1.01, 9.47], [5.43, 4.8, 9.47], [7.14, 2.24, 9.7], [5.0, 3.57, 9.69], [7.9, 3.39, 9.84], [5.76, 2.42, 9.84], [5.26, 11.59, 10.43], [7.4, 5.84, 10.42], [5.74, 9.21, 11.13], [7.88, 8.22, 11.12], [4.99, 8.05, 11.23], [7.13, 9.38, 11.23], [5.43, 6.81, 11.39], [7.57, 10.62, 11.39], [7.4, 4.81, 12.52], [5.26, 1.0, 12.52], [7.84, 3.58, 12.73], [5.7, 2.24, 12.73], [7.09, 2.41, 12.86], [4.95, 3.4, 12.86], [7.58, 0.0, 13.48], [5.44, 5.81, 13.48], [4.95, 8.22, 14.1], [7.09, 9.21, 14.1], [5.7, 9.39, 14.24], [7.84, 8.05, 14.24], [5.26, 10.62, 14.44], [7.4, 6.81, 14.44], [7.57, 1.0, 15.58], [5.43, 4.81, 15.58], [7.13, 2.24, 15.78], [4.99, 3.58, 15.78], [7.88, 3.4, 15.91], [5.74, 2.41, 15.91], [5.25, 0.0, 16.53], [7.39, 5.81, 16.53], [5.74, 9.21, 17.16], [7.88, 8.22, 17.16], [4.99, 8.05, 17.29], [7.13, 9.39, 17.29], [5.43, 6.81, 17.49], [7.57, 10.62, 17.49], [7.36, 4.76, 18.61], [5.27, 0.97, 18.66], [7.82, 3.54, 18.82], [5.69, 2.21, 18.88], [7.08, 2.39, 19.07], [4.93, 3.36, 18.99], [7.57, 0.0, 19.63], [5.41, 5.76, 19.55], [4.88, 8.27, 20.06], [7.01, 9.22, 20.07], [5.64, 9.41, 20.25], [7.77, 8.06, 20.2], [5.21, 10.62, 20.6], [7.37, 6.81, 20.39], [7.47, 0.92, 21.94], [5.45, 4.66, 21.72], [7.13, 2.16, 22.29], [5.01, 3.51, 22.2], [7.93, 3.29, 22.41], [5.76, 2.39, 22.58], [5.18, 11.61, 22.74], [7.53, 5.86, 22.53], [5.93, 9.34, 23.04], [7.99, 8.3, 22.59], [5.13, 8.22, 22.87], [7.31, 9.26, 23.26], [5.54, 6.98, 23.11], [7.93, 10.11, 24.06], [3.95, 3.79, 43.77], [7.28, 3.46, 43.6], [1.14, 4.99, 43.16], [0.71, 2.83, 43.01], [3.2, 11.12, 42.67], [7.52, 5.27, 42.59], [5.19, 2.33, 43.02], [5.51, 11.45, 42.05], [3.16, 1.51, 42.06], [8.25, 1.19, 41.71], [8.42, 3.88, 41.13], [3.25, 4.39, 40.75], [5.52, 2.68, 40.83], [5.24, 4.93, 39.98], [7.53, 2.3, 40.04], [3.31, 2.34, 40.08], [1.02, 11.4, 39.97], [1.31, 2.01, 39.36], [7.57, 0.34, 39.12], [4.02, 0.68, 38.89], [4.01, 3.52, 38.35], [7.58, 3.24, 38.12], [1.27, 4.94, 37.82], [0.94, 2.65, 37.23], [3.32, 11.01, 37.22], [7.59, 5.22, 37.2], [5.23, 1.96, 37.19], [5.55, 11.27, 36.6], [3.3, 1.36, 36.3], [8.27, 1.09, 36.07], [8.27, 4.0, 35.52], [3.3, 4.26, 35.3], [5.55, 2.56, 34.99], [5.23, 4.87, 34.41], [7.59, 2.31, 34.4], [3.32, 2.29, 34.37], [0.94, 11.37, 34.37], [1.27, 2.04, 33.77], [7.58, 0.34, 33.47], [4.01, 0.62, 33.24], [4.01, 3.52, 32.7], [7.58, 3.24, 32.48], [1.27, 4.94, 32.17], [0.94, 2.65, 31.58], [3.32, 11.01, 31.57], [7.59, 5.22, 31.55], [5.23, 1.96, 31.54], [5.55, 11.27, 30.95], [3.3, 1.36, 30.65], [8.27, 1.09, 30.42], [8.31, 3.95, 29.86], [3.28, 4.21, 29.7], [5.57, 2.56, 29.37], [5.22, 4.84, 28.81], [7.6, 2.23, 28.71], [3.28, 2.24, 28.76], [0.95, 11.2, 28.61], [1.32, 1.85, 27.93], [7.57, 0.22, 27.84], [4.22, 0.76, 27.5], [3.78, 3.45, 27.11], [7.48, 3.0, 26.74], [1.14, 5.01, 26.73], [1.14, 2.4, 25.79], [3.38, 10.96, 25.88], [7.57, 5.01, 26.22], [4.98, 2.05, 25.81], [5.52, 11.59, 25.2], [3.04, 1.34, 25.12], [0.07, 0.93, 24.85], [3.95, 9.6, 43.77], [7.28, 9.27, 43.6], [1.14, 10.8, 43.16], [0.71, 8.65, 43.01], [3.2, 5.31, 42.67], [7.52, 11.08, 42.59], [5.19, 8.15, 43.02], [5.51, 5.64, 42.05], [3.16, 7.32, 42.06], [8.25, 7.0, 41.71], [8.42, 9.69, 41.13], [3.25, 10.2, 40.75], [5.52, 8.49, 40.83], [5.24, 10.74, 39.98], [7.53, 8.11, 40.04], [3.31, 8.15, 40.08], [1.02, 5.59, 39.97], [1.31, 7.82, 39.36], [7.57, 6.16, 39.12], [4.02, 6.5, 38.89], [4.01, 9.33, 38.35], [7.58, 9.05, 38.12], [1.27, 10.75, 37.82], [0.94, 8.47, 37.23], [3.32, 5.2, 37.22], [7.59, 11.03, 37.2], [5.23, 7.77, 37.19], [5.55, 5.46, 36.6], [3.3, 7.17, 36.3], [8.27, 6.9, 36.07], [8.27, 9.81, 35.52], [3.3, 10.07, 35.3], [5.55, 8.37, 34.99], [5.23, 10.68, 34.41], [7.59, 8.12, 34.4], [3.32, 8.1, 34.37], [0.94, 5.56, 34.37], [1.27, 7.85, 33.77], [7.58, 6.15, 33.47], [4.01, 6.43, 33.24], [4.01, 9.33, 32.7], [7.58, 9.05, 32.48], [1.27, 10.75, 32.17], [0.94, 8.47, 31.58], [3.32, 5.2, 31.57], [7.59, 11.03, 31.55], [5.23, 7.77, 31.54], [5.55, 5.46, 30.95], [3.3, 7.17, 30.65], [8.27, 6.9, 30.42], [8.27, 9.76, 29.88], [3.28, 10.12, 29.63], [5.53, 8.41, 29.39], [5.24, 10.66, 28.7], [7.52, 8.11, 28.75], [3.34, 8.16, 28.67], [0.97, 5.59, 28.88], [1.24, 7.88, 28.06], [7.52, 6.1, 28.04], [3.99, 6.43, 27.71], [4.12, 9.42, 27.08], [7.5, 9.06, 26.8], [1.33, 10.46, 26.49], [0.73, 8.26, 25.96], [3.16, 5.19, 26.22], [7.48, 11.12, 25.86], [5.37, 7.2, 25.47], [5.5, 5.11, 25.72], [3.35, 6.56, 24.76], [7.7, 6.68, 25.01]], "relaxed_positions_A": [[3.28, 4.85, 6.66], [1.14, 0.95, 6.66], [3.69, 3.6, 6.63], [1.55, 2.21, 6.64], [2.94, 2.42, 6.66], [0.8, 3.38, 6.66], [3.38, 0.09, 7.4], [1.24, 5.72, 7.4], [0.58, 8.21, 7.6], [2.72, 9.22, 7.6], [1.35, 9.34, 7.91], [3.49, 8.09, 7.9], [0.89, 10.47, 8.41], [3.04, 6.96, 8.4], [3.3, 1.01, 9.47], [1.16, 4.8, 9.47], [2.86, 2.24, 9.7], [0.73, 3.57, 9.69], [3.62, 3.39, 9.84], [1.48, 2.42, 9.84], [0.99, 11.59, 10.43], [3.12, 5.84, 10.42], [1.47, 9.21, 11.13], [3.61, 8.22, 11.12], [0.71, 8.05, 11.23], [2.85, 9.38, 11.23], [1.15, 6.81, 11.39], [3.29, 10.62, 11.39], [3.13, 4.81, 12.52], [0.99, 1.0, 12.52], [3.56, 3.58, 12.73], [1.42, 2.24, 12.73], [2.81, 2.41, 12.86], [0.67, 3.4, 12.86], [3.3, 0.0, 13.48], [1.16, 5.81, 13.48], [0.67, 8.22, 14.1], [2.81, 9.21, 14.1], [1.42, 9.39, 14.24], [3.56, 8.05, 14.24], [0.99, 10.62, 14.44], [3.13, 6.81, 14.44], [3.29, 1.0, 15.58], [1.15, 4.81, 15.58], [2.85, 2.24, 15.78], [0.72, 3.58, 15.78], [3.61, 3.4, 15.91], [1.47, 2.41, 15.91], [0.98, 0.0, 16.53], [3.11, 5.81, 16.53], [1.47, 9.21, 17.16], [3.61, 8.22, 17.16], [0.72, 8.05, 17.29], [2.85, 9.39, 17.29], [1.15, 6.81, 17.49], [3.29, 10.62, 17.49], [3.11, 4.77, 18.61], [0.97, 0.97, 18.66], [3.54, 3.54, 18.83], [1.4, 2.21, 18.81], [2.78, 2.38, 18.98], [0.65, 3.37, 18.85], [3.28, 0.01, 19.6], [1.14, 5.78, 19.55], [0.6, 8.27, 20.05], [2.73, 9.22, 20.08], [1.35, 9.42, 20.27], [3.5, 8.07, 20.2], [0.93, 10.63, 20.64], [3.11, 6.81, 20.39], [3.36, 1.01, 21.78], [1.17, 4.54, 21.53], [2.9, 2.19, 22.18], [0.74, 3.42, 22.06], [3.64, 3.35, 22.43], [1.52, 2.31, 22.38], [0.93, 11.61, 22.87], [3.2, 5.87, 22.52], [1.56, 9.16, 22.96], [3.76, 8.41, 22.61], [0.79, 8.02, 22.77], [2.91, 9.34, 23.15], [1.17, 6.78, 22.8], [3.3, 10.45, 23.78], [7.56, 4.85, 6.66], [5.42, 0.95, 6.66], [7.96, 3.6, 6.63], [5.82, 2.21, 6.64], [7.22, 2.42, 6.66], [5.08, 3.38, 6.66], [7.66, 0.09, 7.4], [5.51, 5.72, 7.4], [4.86, 8.21, 7.6], [7.0, 9.22, 7.6], [5.63, 9.34, 7.91], [7.77, 8.09, 7.9], [5.17, 10.47, 8.41], [7.31, 6.96, 8.4], [7.57, 1.01, 9.47], [5.43, 4.8, 9.47], [7.14, 2.24, 9.7], [5.0, 3.57, 9.69], [7.9, 3.39, 9.84], [5.76, 2.42, 9.84], [5.26, 11.59, 10.43], [7.4, 5.84, 10.42], [5.74, 9.21, 11.13], [7.88, 8.22, 11.12], [4.99, 8.05, 11.23], [7.13, 9.38, 11.23], [5.43, 6.81, 11.39], [7.57, 10.62, 11.39], [7.4, 4.81, 12.52], [5.26, 1.0, 12.52], [7.84, 3.58, 12.73], [5.7, 2.24, 12.73], [7.09, 2.41, 12.86], [4.95, 3.4, 12.86], [7.58, 0.0, 13.48], [5.44, 5.81, 13.48], [4.95, 8.22, 14.1], [7.09, 9.21, 14.1], [5.7, 9.39, 14.24], [7.84, 8.05, 14.24], [5.26, 10.62, 14.44], [7.4, 6.81, 14.44], [7.57, 1.0, 15.58], [5.43, 4.81, 15.58], [7.13, 2.24, 15.78], [4.99, 3.58, 15.78], [7.88, 3.4, 15.91], [5.74, 2.41, 15.91], [5.25, 0.0, 16.53], [7.39, 5.81, 16.53], [5.74, 9.21, 17.16], [7.88, 8.22, 17.16], [4.99, 8.05, 17.29], [7.13, 9.39, 17.29], [5.43, 6.81, 17.49], [7.57, 10.62, 17.49], [7.35, 4.76, 18.6], [5.26, 0.97, 18.66], [7.81, 3.54, 18.82], [5.69, 2.21, 18.88], [7.07, 2.39, 19.07], [4.92, 3.36, 18.98], [7.57, 0.0, 19.62], [5.41, 5.76, 19.55], [4.88, 8.27, 20.06], [7.01, 9.22, 20.06], [5.64, 9.41, 20.25], [7.77, 8.06, 20.2], [5.21, 10.62, 20.59], [7.37, 6.81, 20.39], [7.49, 0.92, 21.93], [5.46, 4.65, 21.71], [7.14, 2.16, 22.29], [5.02, 3.51, 22.2], [7.94, 3.29, 22.41], [5.78, 2.39, 22.59], [5.19, 11.61, 22.74], [7.52, 5.86, 22.54], [5.91, 9.33, 23.02], [7.97, 8.29, 22.58], [5.1, 8.22, 22.85], [7.29, 9.26, 23.25], [5.51, 6.97, 23.08], [7.91, 10.13, 24.03], [3.95, 3.8, 43.76], [7.28, 3.46, 43.59], [1.14, 5.0, 43.16], [0.71, 2.84, 43.01], [3.2, 11.13, 42.67], [7.52, 5.28, 42.59], [5.19, 2.34, 43.01], [5.51, 11.45, 42.05], [3.16, 1.51, 42.05], [8.25, 1.2, 41.71], [8.42, 3.88, 41.12], [3.24, 4.4, 40.74], [5.52, 2.69, 40.82], [5.24, 4.93, 39.98], [7.53, 2.31, 40.03], [3.31, 2.35, 40.08], [1.02, 11.41, 39.97], [1.31, 2.02, 39.36], [7.57, 0.35, 39.11], [4.02, 0.69, 38.89], [4.01, 3.52, 38.34], [7.58, 3.25, 38.12], [1.27, 4.95, 37.82], [0.94, 2.66, 37.22], [3.32, 11.02, 37.21], [7.59, 5.22, 37.19], [5.23, 1.97, 37.18], [5.55, 11.28, 36.59], [3.3, 1.36, 36.29], [8.27, 1.1, 36.06], [8.27, 4.01, 35.52], [3.3, 4.27, 35.29], [5.54, 2.57, 34.99], [5.23, 4.88, 34.4], [7.58, 2.32, 34.39], [3.32, 2.3, 34.37], [0.94, 11.38, 34.36], [1.27, 2.05, 33.77], [7.58, 0.34, 33.47], [4.01, 0.62, 33.24], [4.01, 3.52, 32.69], [7.58, 3.25, 32.47], [1.27, 4.95, 32.17], [0.94, 2.66, 31.58], [3.32, 11.02, 31.57], [7.59, 5.22, 31.55], [5.23, 1.97, 31.54], [5.55, 11.28, 30.95], [3.3, 1.36, 30.64], [8.27, 1.1, 30.42], [8.32, 3.95, 29.85], [3.28, 4.21, 29.7], [5.57, 2.56, 29.35], [5.21, 4.85, 28.81], [7.6, 2.23, 28.7], [3.28, 2.24, 28.76], [0.94, 11.19, 28.6], [1.31, 1.86, 27.92], [7.57, 0.23, 27.82], [4.2, 0.76, 27.49], [3.74, 3.44, 27.09], [7.52, 3.02, 26.74], [1.14, 5.06, 26.72], [1.13, 2.41, 25.8], [3.39, 10.96, 25.87], [7.59, 5.02, 26.21], [4.96, 2.05, 25.82], [5.51, 11.59, 25.19], [3.04, 1.33, 25.1], [0.08, 0.92, 24.86], [3.95, 9.61, 43.76], [7.28, 9.28, 43.59], [1.14, 10.81, 43.16], [0.71, 8.65, 43.01], [3.2, 5.32, 42.67], [7.52, 11.09, 42.59], [5.19, 8.15, 43.01], [5.51, 5.64, 42.05], [3.16, 7.32, 42.05], [8.25, 7.01, 41.71], [8.42, 9.69, 41.12], [3.24, 10.21, 40.74], [5.52, 8.5, 40.82], [5.24, 10.75, 39.98], [7.53, 8.12, 40.03], [3.31, 8.16, 40.08], [1.02, 5.6, 39.97], [1.31, 7.83, 39.36], [7.57, 6.16, 39.11], [4.02, 6.5, 38.89], [4.01, 9.33, 38.34], [7.58, 9.06, 38.12], [1.27, 10.76, 37.82], [0.94, 8.47, 37.22], [3.32, 5.2, 37.21], [7.59, 11.03, 37.19], [5.23, 7.78, 37.18], [5.55, 5.47, 36.59], [3.3, 7.17, 36.29], [8.27, 6.91, 36.06], [8.27, 9.82, 35.52], [3.3, 10.08, 35.29], [5.54, 8.38, 34.99], [5.23, 10.69, 34.4], [7.58, 8.13, 34.39], [3.32, 8.11, 34.37], [0.94, 5.57, 34.36], [1.27, 7.86, 33.77], [7.58, 6.16, 33.47], [4.01, 6.43, 33.24], [4.01, 9.33, 32.69], [7.58, 9.06, 32.47], [1.27, 10.76, 32.17], [0.94, 8.47, 31.58], [3.32, 5.2, 31.57], [7.59, 11.03, 31.55], [5.23, 7.78, 31.54], [5.55, 5.47, 30.95], [3.3, 7.17, 30.64], [8.27, 6.91, 30.42], [8.27, 9.77, 29.87], [3.28, 10.13, 29.63], [5.53, 8.42, 29.39], [5.24, 10.67, 28.7], [7.51, 8.12, 28.74], [3.35, 8.17, 28.67], [0.97, 5.6, 28.87], [1.24, 7.91, 28.08], [7.53, 6.11, 28.03], [3.96, 6.42, 27.73], [4.12, 9.43, 27.08], [7.5, 9.06, 26.78], [1.34, 10.44, 26.47], [0.76, 8.28, 25.99], [3.16, 5.21, 26.21], [7.47, 11.11, 25.85], [5.4, 7.19, 25.44], [5.49, 5.12, 25.76], [3.36, 6.58, 24.75], [7.65, 6.64, 24.94]], "largest_force_eV_per_A": 0.074}, "notes_on_the_results": {"warnings": ["The comparison with measurements had no search of the whole zone, and took every spin–orbit shift from r²SCAN, so it doesn't test how the edges of BiInO₃ are found here."]}, "run_times": ["structure search with the learned potential PET-MAD and D3 (308 atoms): 1,000 s on 16 vCPUs (AMD EPYC).", "r²SCAN+rVV10 potentials and edges of a bulk crystal in our DFT code, 2 runs (20 to 28 atoms): 9 to 10 s each on 16 vCPUs (AMD EPYC).", "HSE06 band edges of a bulk crystal in our DFT code, 2 runs (20 to 28 atoms): 10 to 13 s each on 60 vCPUs (AMD EPYC).", "r²SCAN+rVV10 relaxation of a slab in our DFT code, 3 runs (140 to 308 atoms): 120 to 859 s each on 16 vCPUs (Intel Xeon).", "r²SCAN+rVV10 single point of a slab in our DFT code (308 atoms): 248 s on 60 vCPUs (Intel Xeon).", "r²SCAN+rVV10 single point of a slab in our DFT code, 2 runs (140 to 168 atoms): 70 to 90 s each on 16 vCPUs (AMD EPYC).", "HSE06 band edges of CaB₂O₄, at listed points and over the zone, in our DFT code (28 atoms): 17 s on 16 vCPUs (AMD EPYC).", "HSE06 band edges of BiInO₃, at listed points and over the zone, in our DFT code (20 atoms): 39 s on 16 vCPUs (Intel Xeon).", "HSE06 band edges of BiInO₃ over the zone, without and with spin–orbit coupling, each started from r²SCAN, in our DFT code (20 atoms): 426 s on 16 vCPUs (Intel Xeon)."]}